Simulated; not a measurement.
{"material": "P-6m2 InSe(0001) on Pm-3m SrZrO₃(100)", "family": "junctions of semiconductors and insulators", "design": {"substrate": "SrZrO3 Pm-3m", "film": "InSe P-6m2", "fit": 1}, "method": "One abrupt interface between two stoichiometric slabs in vacuum, at 0 K, with the film strained to the substrate. Indices are on the axes of each space group's standard setting. Each crystal was relaxed beforehand in r²SCAN+rVV10 in VASP. The learned potential PET-MAD ranked its faces and endings, and with D3 chose the arrangement, and but for magnetic metals and some other magnets set the film's thinning and inner displacements and each slab's far face, which DFT holds as they are. r²SCAN+rVV10 in our DFT code (PAW, 480 eV, dipole correction) relaxed up to 6 Å on each side of the interface, and the same atoms of each slab alone, for up to three pairs of endings. The values are those of the pair with the highest work of separation less the cost of its two cuts, which is the potential's less what the bare slabs gain in DFT. Band edges are those of the unstrained bulk crystals in HSE06, plus any spin–orbit shift from r²SCAN in VASP, lined up by the atoms' potentials in each slab's middle, and followed to the interface along any field there.", "check_against_measurements": {"summary": "The valence offsets were compared with published measurements on 103 pairs, whatever face was measured, and the conduction offsets on 40, many of them derived from measured gaps. They were 0.91 and 0.93 eV off (root mean square). Half of the valence offsets were within 0.38 eV, but 19 missed by over 1 eV, and the worst by 3.9 eV. Sorted afterwards, those with a face that is said to be made neutral by a partly filled plane, or with a warning of a field, did no better than predicting no change, and those with a gap of over 6 eV were about 1.2 eV off. The work and the dipole are unchecked. About a fifth of the library was added after this comparison: most of its magnets, ordered alloys and semimetals, every crystal of over 24 atoms, and those with Pr, Nd or a noble gas.", "properties": {"valence offset": {"bar": "missed, with a mean error in a change of 0.92 eV, against a bar of 0.35 and 1.76 for predicting no change", "least_change_taken_as_resolved": "0.95 eV"}, "conduction offset": {"bar": "missed, with a mean error in a change of 0.70 eV, against a bar of 0.35 and 1.42 for predicting no change", "least_change_taken_as_resolved": "0.95 eV"}}}, "warnings": ["Nothing tests how far the two crystals would react in time, or whether this interface could be grown. Other faces, endings or oxygen contents can give very different values."], "substrate": {"formula": "SrZrO3", "space_group": "Pm-3m", "lattice_lengths_A": [4.14, 4.14, 4.14], "face": "(100)", "cells_in_the_ending": 1, "outer_planes_before_relaxing": "ZrO₂, SrO at 2.1 Å", "on_the_relaxed_bare_face": "each element's outermost atom lies at a depth of 0.0 Å for O, 0.4 Å for Zr and 2.2 Å for Sr", "hse06_gap_eV": 4.85, "r2scan_rvv10_gap_without_spin_orbit_coupling_eV": 3.9, "spin_orbit_coupling_included": true, "bare_ionisation_energy_eV": 6.03, "bare_electron_affinity_eV": 1.19}, "film": {"formula": "InSe", "space_group": "P-6m2", "lattice_lengths_A": [4.026, 4.026, 16.891], "face": "(0001)", "cells_in_the_ending": 1, "outer_planes_before_relaxing": "Se, In at 1.3 Å", "on_the_relaxed_bare_face": "each element's outermost atom lies at a depth of 0.0 Å for Se and 1.2 Å for In", "note": "The lattice lengths are the unstrained crystal's, and the bare levels the strained film's.", "hse06_gap_eV": 1.1, "r2scan_rvv10_gap_without_spin_orbit_coupling_eV": 0.79, "spin_orbit_coupling_included": true, "bare_ionisation_energy_eV": 5.67, "bare_electron_affinity_eV": 4.57}, "fit": "6 cells of InSe(0001) on 5 of SrZrO₃(100), with [1-210] along [010], in 85.7 Å² and 221 atoms; the film is strained by +2.8% and −1.1% in the plane and −0.5% along its normal", "values": {"valence_offset_eV": 0.35, "conduction_offset_eV": -3.4, "work_of_separation_J_per_m2": 0.38, "shortest_distance_across_A": 3.03, "interface_dipole_eV": -0.01, "alignment": "straddling (type I), with the lower conduction edge in InSe and the higher valence edge in InSe"}, "standard_errors": {}, "definitions": {"valence_offset_eV": "The film's valence edge less the substrate's.", "conduction_offset_eV": "The film's conduction edge less the substrate's.", "work_of_separation_J_per_m2": "The energy to part the interface into two relaxed slabs, with the film still strained.", "shortest_distance_across_A": "The shortest distance between an atom of the substrate and one of the film.", "interface_dipole_eV": "How far joining raises the film's levels against the substrate's, from where a common vacuum level puts them."}, "search": ["the learned potential PET-MAD, with D3's dispersion, relaxed 32 placings of 2 pairs of endings, and has a work of separation of 0.52 J/m² for this one", "SrZrO₃ ends, before relaxing and in one cell of its face, in ZrO₂, SrO at 2.1 Å", "InSe ends, before relaxing and in one cell of its face, in Se, In at 1.3 Å"], "other_endings": ["in the same DFT with SrZrO₃ ending in SrO, ZrO₂ at 2.1 Å, which ranks 0.03 J/m² behind: valence offset +0.14 eV, conduction offset −3.61 eV, dipole +0.47 eV and work of separation 0.33 J/m², with a bare ionisation energy of 5.35 eV for SrZrO₃ and Se–O nearest across (its joined cell's furthest atom, of O, moved 0.55 Å)"], "bonding": "shortest distance across 3.03 Å (Se–Zr, the film's atom first); contacts within 1.17 times their covalent radii and 0.7 Å of both atoms' shortest: Se–Zr 3.5 per nm² at 3.03–3.42 Å", "structure": {"cell_A": [[4.14, 0.0, 0.0], [0.0, 20.699, 0.0], [0.0, 0.0, 67.2]], "symbols": "Sr O Zr O O Sr O Zr O O Sr O Zr O O Sr O Zr O O Sr O Zr O O Sr O Zr O O Sr O Zr O O Sr O Zr O O Sr O Zr O O Sr O Zr O O Sr O Zr O O Sr O Zr O O Sr O Zr O O Sr O Zr O O Sr O Zr O O Sr O Zr O O Sr O Zr O O Sr O Zr O O Sr O Zr O O Sr O Zr O O Sr O Zr O O Sr O Zr O O Sr O Zr O O Sr O Zr O O Sr O Zr O O Se In In Se Se In In Se Se In In Se Se In In Se Se In In Se Se In In Se Se In In Se Se In In Se Se In In Se Se In In Se Se In In Se Se In In Se Se In In Se Se In In Se Se In In Se Se In In Se Se In In Se Se In In Se Se In In Se Se In In Se Se In In Se Se In In Se Se In In Se Se In In Se", "substrate_atoms": 125, "positions_from_the_learned_potential_A": [[0.01, 0.01, 7.88], [2.05, 2.05, 7.57], [2.07, 2.07, 9.6], [4.14, 2.06, 9.65], [2.07, 20.7, 9.65], [4.14, 20.7, 11.79], [2.07, 2.07, 11.73], [2.07, 2.07, 13.78], [0.0, 2.07, 13.78], [2.07, 0.0, 13.78], [0.0, 0.0, 15.85], [2.07, 2.07, 15.85], [2.07, 2.07, 17.92], [0.0, 2.07, 17.92], [2.07, 0.0, 17.92], [0.0, 0.0, 19.99], [2.07, 2.07, 19.99], [2.07, 2.07, 22.06], [4.14, 2.07, 22.13], [2.07, 0.01, 21.86], [4.14, 0.06, 24.31], [2.07, 2.1, 24.18], [2.07, 2.08, 26.2], [4.14, 2.07, 26.04], [2.07, 20.7, 26.19], [0.01, 4.15, 7.88], [2.05, 6.19, 7.57], [2.07, 6.21, 9.6], [4.14, 6.2, 9.65], [2.07, 4.14, 9.65], [4.14, 4.14, 11.79], [2.07, 6.21, 11.73], [2.07, 6.21, 13.78], [0.0, 6.21, 13.78], [2.07, 4.14, 13.78], [0.0, 4.14, 15.85], [2.07, 6.21, 15.85], [2.07, 6.21, 17.92], [0.0, 6.21, 17.92], [2.07, 4.14, 17.92], [0.0, 4.14, 19.99], [2.07, 6.21, 19.99], [2.07, 6.19, 22.04], [4.14, 6.31, 21.97], [2.07, 4.13, 21.84], [4.14, 4.07, 24.32], [2.07, 5.82, 24.08], [2.07, 6.2, 26.0], [4.14, 6.27, 25.89], [2.07, 4.15, 26.25], [0.01, 8.29, 7.88], [2.05, 10.33, 7.57], [2.07, 10.35, 9.6], [4.14, 10.34, 9.65], [2.07, 8.28, 9.65], [4.14, 8.28, 11.79], [2.07, 10.35, 11.73], [2.07, 10.35, 13.78], [0.0, 10.35, 13.78], [2.07, 8.28, 13.78], [0.0, 8.28, 15.85], [2.07, 10.35, 15.85], [2.07, 10.35, 17.92], [0.0, 10.35, 17.92], [2.07, 8.28, 17.92], [0.0, 8.28, 19.99], [2.07, 10.35, 19.99], [2.07, 10.38, 22.06], [0.0, 10.28, 22.03], [2.07, 8.29, 22.26], [4.14, 8.29, 24.14], [2.07, 10.74, 24.12], [2.07, 10.36, 26.06], [4.14, 10.3, 25.98], [2.07, 8.28, 25.65], [0.01, 12.43, 7.88], [2.05, 14.47, 7.57], [2.07, 14.49, 9.6], [4.14, 14.48, 9.65], [2.07, 12.42, 9.65], [4.14, 12.42, 11.79], [2.07, 14.49, 11.73], [2.07, 14.49, 13.78], [0.0, 14.49, 13.78], [2.07, 12.42, 13.78], [0.0, 12.42, 15.85], [2.07, 14.49, 15.85], [2.07, 14.49, 17.92], [0.0, 14.49, 17.92], [2.07, 12.42, 17.92], [0.0, 12.42, 19.99], [2.07, 14.49, 19.99], [2.07, 14.46, 22.06], [0.0, 14.54, 22.03], [2.07, 12.42, 21.78], [4.14, 12.43, 24.32], [2.07, 14.14, 24.13], [2.06, 14.48, 26.1], [4.14, 14.53, 25.99], [2.07, 12.42, 26.33], [0.01, 16.57, 7.88], [2.05, 18.61, 7.57], [2.07, 18.63, 9.6], [4.14, 18.62, 9.65], [2.07, 16.56, 9.65], [4.14, 16.56, 11.79], [2.07, 18.63, 11.73], [2.07, 18.63, 13.78], [0.0, 18.63, 13.78], [2.07, 16.56, 13.78], [0.0, 16.56, 15.85], [2.07, 18.63, 15.85], [2.07, 18.63, 17.92], [0.0, 18.63, 17.92], [2.07, 16.56, 17.92], [0.0, 16.56, 19.99], [2.07, 18.63, 19.99], [2.07, 18.65, 22.04], [4.14, 18.53, 21.95], [2.07, 16.55, 22.26], [4.14, 16.54, 24.16], [2.08, 18.98, 24.07], [2.07, 18.64, 26.0], [0.0, 18.58, 25.83], [2.07, 16.56, 25.73], [4.11, 16.74, 59.63], [4.11, 14.4, 58.38], [4.1, 14.41, 55.58], [4.1, 16.74, 54.34], [2.03, 15.6, 51.22], [4.1, 16.72, 49.97], [4.1, 16.72, 47.18], [2.03, 15.6, 45.93], [4.1, 16.74, 42.81], [4.1, 14.4, 41.57], [4.1, 14.41, 38.78], [4.1, 16.74, 37.53], [2.03, 15.6, 34.41], [4.1, 16.71, 33.16], [4.12, 16.66, 30.34], [2.05, 15.49, 29.1], [2.04, 13.29, 59.63], [2.04, 10.95, 58.38], [2.03, 10.96, 55.58], [2.03, 13.29, 54.34], [4.1, 12.15, 51.22], [2.03, 13.27, 49.97], [2.03, 13.27, 47.18], [4.1, 12.16, 45.93], [2.03, 13.29, 42.81], [2.04, 10.95, 41.57], [2.03, 10.96, 38.78], [2.03, 13.29, 37.53], [4.1, 12.15, 34.41], [2.03, 13.26, 33.18], [2.05, 13.16, 30.4], [4.12, 12.12, 29.1], [4.11, 9.84, 59.63], [4.11, 7.5, 58.38], [4.1, 7.51, 55.58], [4.1, 9.84, 54.34], [2.03, 8.7, 51.22], [4.1, 9.82, 49.97], [4.1, 9.82, 47.18], [2.03, 8.71, 45.93], [4.1, 9.84, 42.81], [4.1, 7.5, 41.57], [4.1, 7.51, 38.78], [4.1, 9.84, 37.53], [2.03, 8.7, 34.41], [4.1, 9.82, 33.17], [4.12, 9.82, 30.38], [2.05, 8.73, 29.08], [2.04, 6.39, 59.63], [2.04, 4.05, 58.38], [2.03, 4.06, 55.58], [2.03, 6.39, 54.34], [4.1, 5.25, 51.22], [2.03, 6.37, 49.97], [2.03, 6.37, 47.18], [4.1, 5.26, 45.93], [2.03, 6.39, 42.81], [2.04, 4.05, 41.57], [2.03, 4.06, 38.78], [2.03, 6.39, 37.53], [4.1, 5.25, 34.41], [2.03, 6.38, 33.18], [2.05, 6.39, 30.39], [4.11, 5.3, 29.1], [4.11, 2.94, 59.63], [4.11, 0.6, 58.38], [4.1, 0.61, 55.58], [4.1, 2.94, 54.34], [2.03, 1.8, 51.22], [4.1, 2.92, 49.97], [4.1, 2.92, 47.18], [2.03, 1.81, 45.93], [4.1, 2.94, 42.81], [4.1, 0.6, 41.57], [4.1, 0.61, 38.78], [4.1, 2.94, 37.53], [2.03, 1.8, 34.41], [4.1, 2.92, 33.18], [4.12, 3.0, 30.4], [2.05, 1.82, 29.2], [2.04, 20.19, 59.63], [2.04, 17.85, 58.38], [2.03, 17.86, 55.58], [2.03, 20.19, 54.34], [4.1, 19.05, 51.22], [2.03, 20.17, 49.97], [2.03, 20.17, 47.18], [4.1, 19.05, 45.93], [2.03, 20.19, 42.81], [2.04, 17.85, 41.57], [2.03, 17.86, 38.78], [2.03, 20.19, 37.53], [4.1, 19.05, 34.41], [2.03, 20.17, 33.18], [2.04, 20.12, 30.37], [4.11, 19.0, 29.08]], "relaxed_positions_A": [[0.01, 0.01, 7.88], [2.05, 2.05, 7.57], [2.07, 2.07, 9.6], [4.14, 2.06, 9.65], [2.07, 20.7, 9.65], [4.14, 20.7, 11.79], [2.07, 2.07, 11.73], [2.07, 2.07, 13.78], [0.0, 2.07, 13.78], [2.07, 0.0, 13.78], [0.0, 0.0, 15.85], [2.07, 2.07, 15.85], [2.07, 2.07, 17.92], [0.0, 2.07, 17.92], [2.07, 0.0, 17.92], [0.0, 0.0, 19.99], [2.07, 2.07, 19.99], [2.07, 2.07, 22.05], [4.14, 2.07, 22.17], [2.07, 0.01, 21.88], [4.14, 0.06, 24.26], [2.07, 2.11, 24.17], [2.07, 2.08, 26.18], [4.14, 2.07, 26.02], [2.07, 20.7, 26.32], [0.01, 4.15, 7.88], [2.05, 6.19, 7.57], [2.07, 6.21, 9.6], [4.14, 6.2, 9.65], [2.07, 4.14, 9.65], [4.14, 4.14, 11.79], [2.07, 6.21, 11.73], [2.07, 6.21, 13.78], [0.0, 6.21, 13.78], [2.07, 4.14, 13.78], [0.0, 4.14, 15.85], [2.07, 6.21, 15.85], [2.07, 6.21, 17.92], [0.0, 6.21, 17.92], [2.07, 4.14, 17.92], [0.0, 4.14, 19.99], [2.07, 6.21, 19.99], [2.07, 6.19, 22.04], [4.14, 6.29, 22.02], [2.07, 4.13, 21.85], [4.14, 4.05, 24.24], [2.07, 5.75, 24.09], [2.07, 6.17, 25.99], [4.14, 6.26, 25.91], [2.07, 4.14, 26.39], [0.01, 8.29, 7.88], [2.05, 10.33, 7.57], [2.07, 10.35, 9.6], [4.14, 10.34, 9.65], [2.07, 8.28, 9.65], [4.14, 8.28, 11.79], [2.07, 10.35, 11.73], [2.07, 10.35, 13.78], [0.0, 10.35, 13.78], [2.07, 8.28, 13.78], [0.0, 8.28, 15.85], [2.07, 10.35, 15.85], [2.07, 10.35, 17.92], [0.0, 10.35, 17.92], [2.07, 8.28, 17.92], [0.0, 8.28, 19.99], [2.07, 10.35, 19.99], [2.07, 10.37, 22.05], [-0.0, 10.3, 22.07], [2.07, 8.28, 22.28], [4.14, 8.29, 24.16], [2.07, 10.74, 24.13], [2.07, 10.36, 26.06], [4.14, 10.29, 26.02], [2.07, 8.27, 25.7], [0.01, 12.43, 7.88], [2.05, 14.47, 7.57], [2.07, 14.49, 9.6], [4.14, 14.48, 9.65], [2.07, 12.42, 9.65], [4.14, 12.42, 11.79], [2.07, 14.49, 11.73], [2.07, 14.49, 13.78], [0.0, 14.49, 13.78], [2.07, 12.42, 13.78], [0.0, 12.42, 15.85], [2.07, 14.49, 15.85], [2.07, 14.49, 17.92], [0.0, 14.49, 17.92], [2.07, 12.42, 17.92], [0.0, 12.42, 19.99], [2.07, 14.49, 19.99], [2.07, 14.47, 22.05], [-0.0, 14.53, 22.07], [2.07, 12.42, 21.82], [4.14, 12.42, 24.25], [2.07, 14.1, 24.13], [2.07, 14.46, 26.08], [4.14, 14.52, 26.02], [2.07, 12.41, 26.44], [0.01, 16.57, 7.88], [2.05, 18.61, 7.57], [2.07, 18.63, 9.6], [4.14, 18.62, 9.65], [2.07, 16.56, 9.65], [4.14, 16.56, 11.79], [2.07, 18.63, 11.73], [2.07, 18.63, 13.78], [0.0, 18.63, 13.78], [2.07, 16.56, 13.78], [0.0, 16.56, 15.85], [2.07, 18.63, 15.85], [2.07, 18.63, 17.92], [0.0, 18.63, 17.92], [2.07, 16.56, 17.92], [0.0, 16.56, 19.99], [2.07, 18.63, 19.99], [2.07, 18.64, 22.04], [4.14, 18.54, 21.99], [2.07, 16.55, 22.28], [4.14, 16.53, 24.17], [2.07, 19.04, 24.08], [2.07, 18.66, 25.99], [0.0, 18.58, 25.86], [2.07, 16.56, 25.75], [4.13, 16.75, 59.58], [4.13, 14.42, 58.33], [4.12, 14.42, 55.54], [4.12, 16.75, 54.29], [2.04, 15.61, 51.17], [4.12, 16.73, 49.92], [4.11, 16.74, 47.13], [2.04, 15.62, 45.89], [4.12, 16.75, 42.77], [4.12, 14.42, 41.52], [4.12, 14.42, 38.73], [4.12, 16.75, 37.48], [2.04, 15.61, 34.36], [4.12, 16.72, 33.12], [4.11, 16.7, 30.31], [2.05, 15.55, 29.09], [2.06, 13.3, 59.58], [2.06, 10.97, 58.33], [2.05, 10.97, 55.54], [2.05, 13.3, 54.29], [4.11, 12.16, 51.17], [2.05, 13.28, 49.92], [2.04, 13.29, 47.13], [4.11, 12.17, 45.89], [2.05, 13.3, 42.77], [2.05, 10.97, 41.52], [2.05, 10.97, 38.73], [2.05, 13.3, 37.48], [4.11, 12.16, 34.36], [2.05, 13.27, 33.11], [2.05, 13.18, 30.32], [4.12, 12.16, 29.02], [4.13, 9.85, 59.58], [4.13, 7.52, 58.33], [4.12, 7.52, 55.54], [4.12, 9.85, 54.29], [2.04, 8.72, 51.17], [4.12, 9.83, 49.92], [4.11, 9.84, 47.13], [2.04, 8.72, 45.89], [4.12, 9.85, 42.77], [4.12, 7.52, 41.52], [4.12, 7.52, 38.73], [4.12, 9.85, 37.48], [2.04, 8.72, 34.36], [4.11, 9.83, 33.12], [4.12, 9.88, 30.33], [2.05, 8.75, 29.08], [2.06, 6.4, 59.58], [2.06, 4.07, 58.33], [2.05, 4.07, 55.54], [2.05, 6.4, 54.29], [4.11, 5.27, 51.17], [2.05, 6.38, 49.92], [2.04, 6.39, 47.13], [4.11, 5.27, 45.89], [2.05, 6.4, 42.77], [2.05, 4.07, 41.52], [2.05, 4.07, 38.73], [2.05, 6.4, 37.48], [4.11, 5.27, 34.36], [2.04, 6.39, 33.12], [2.04, 6.39, 30.33], [4.11, 5.3, 29.04], [4.13, 2.95, 59.58], [4.13, 0.62, 58.33], [4.12, 0.62, 55.54], [4.12, 2.95, 54.29], [2.04, 1.82, 51.17], [4.12, 2.93, 49.92], [4.11, 2.94, 47.13], [2.04, 1.82, 45.89], [4.12, 2.95, 42.77], [4.12, 0.62, 41.52], [4.12, 0.62, 38.73], [4.12, 2.95, 37.48], [2.04, 1.82, 34.36], [4.11, 2.94, 33.13], [4.11, 3.03, 30.35], [2.04, 1.84, 29.2], [2.06, 20.2, 59.58], [2.06, 17.87, 58.33], [2.05, 17.87, 55.54], [2.05, 20.2, 54.29], [4.11, 19.06, 51.17], [2.05, 20.18, 49.92], [2.04, 20.19, 47.13], [4.11, 19.07, 45.89], [2.05, 20.2, 42.77], [2.05, 17.87, 41.52], [2.05, 17.87, 38.73], [2.05, 20.2, 37.48], [4.11, 19.06, 34.36], [2.04, 20.18, 33.13], [2.04, 20.15, 30.34], [4.11, 19.04, 29.07]], "largest_force_eV_per_A": 0.072}, "run_times": ["structure search with the learned potential PET-MAD and D3 (221 atoms): 623 s on 16 vCPUs (AMD EPYC).", "r²SCAN+rVV10 potentials and edges of a bulk crystal in our DFT code, 2 runs (5 to 8 atoms): 4 to 7 s each on 16 vCPUs (AMD EPYC).", "HSE06 band edges of a bulk crystal in our DFT code, 2 runs (5 to 8 atoms): 7 to 10 s each on 16 vCPUs (AMD EPYC).", "r²SCAN+rVV10 relaxation of a slab in our DFT code, 2 runs (221 atoms): 3,466 to 4,298 s each on 60 vCPUs (Intel Xeon).", "r²SCAN+rVV10 single point of a slab in our DFT code, 2 runs (221 atoms): 506 to 917 s each on 60 vCPUs (AMD EPYC, Intel Xeon).", "r²SCAN+rVV10 relaxation of a slab in our DFT code, 3 runs (96 to 125 atoms): 104 to 286 s each on 16 vCPUs (AMD EPYC, Intel Xeon).", "r²SCAN+rVV10 single point of a slab in our DFT code, 3 runs (96 to 125 atoms): 117 to 319 s each on 16 vCPUs (AMD EPYC, Intel Xeon)."]}